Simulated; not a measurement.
{"series": "Adsorption of the compounds MMe3 on 4H-SiC(000-1), with one H on each top C atom", "what_changes": "the central atom M", "about": "These values are gathered from the members' own records, and the series may have further members that aren't given here. A pair of members is compared in the methods that have both. The methods disagree on it if two put it in opposite orders, each by more than any stated margin, and it's otherwise too close to tell if one is within that margin. Signs are counted likewise. A percentage is null where the mean size is within the margin. Agreement between methods doesn't show that they're right.", "quantities": [{"quantity": "adsorption energy, in eV", "methods_and_checks": ["Plane-wave PAW DFT, with one adsorbate in a periodic slab's cell. A learned potential proposed the poses, r²SCAN+rVV10 relaxed the best, and the other functionals took its lowest structure, which they relaxed again on metals and left as it was elsewhere, so another form may be lower in them. Each value is for the lowest structure found in which the adsorbate stays whole, counted from the clean slab and the free adsorbate, and is negative for binding. A member that reacted in every start, or in effect in its lowest structure, is missing. Reactions weren't searched for and no barrier was calculated, so a member with no remark on a lower product may be only metastable too. Members can also differ in their cell, as each one's coverage shows, and unlike surfaces in their slab's thickness and in how fully they're ended."], "members": [{"member": "AlMe3", "note": "1.0 per nm²; no bond to the surface; counted from the monomer, though its vapour can be largely dimers; its class is unchecked against measurements", "r²SCAN+rVV10": -0.45, "rev-vdW-DF2": -0.42, "RPBE-D3": -0.52, "HSE06-D3": -0.59, "ωB97M-V": -0.54}, {"member": "GaMe3", "note": "1.0 per nm²; no bond to the surface; its class is unchecked against measurements", "r²SCAN+rVV10": -0.45, "rev-vdW-DF2": -0.41, "RPBE-D3": -0.52, "HSE06-D3": -0.59, "ωB97M-V": -0.53}, {"member": "InMe3", "note": "1.0 per nm²; no bond to the surface; its class is unchecked against measurements", "r²SCAN+rVV10": -0.51, "rev-vdW-DF2": -0.45, "RPBE-D3": -0.57, "HSE06-D3": -0.68, "ωB97M-V": -0.59}], "agreement": {"margin": 0.05, "all methods": {"on_each_member's_sign": {"agree": 3, "disagree": 0}, "on_each_pair's_order": {"agree": 0, "disagree": 0, "too_close_to_tell": 3}}, "rev-vdW-DF2 against r²SCAN+rVV10": {"on_each_member's_sign": {"agree": 3, "disagree": 0}, "on_each_pair's_order": {"agree": 0, "disagree": 0, "too_close_to_tell": 3}, "mean_difference": 0.0433, "mean_absolute_difference_as_percent_of_the_mean_size": 9.2, "mean_absolute_difference_in_changes_between_members_as_percent_of_their_mean_size": null}, "RPBE-D3 against r²SCAN+rVV10": {"on_each_member's_sign": {"agree": 3, "disagree": 0}, "on_each_pair's_order": {"agree": 0, "disagree": 0, "too_close_to_tell": 3}, "mean_difference": -0.0667, "mean_absolute_difference_as_percent_of_the_mean_size": 14.2, "mean_absolute_difference_in_changes_between_members_as_percent_of_their_mean_size": null}, "HSE06-D3 against r²SCAN+rVV10": {"on_each_member's_sign": {"agree": 3, "disagree": 0}, "on_each_pair's_order": {"agree": 2, "disagree": 0, "too_close_to_tell": 1}, "mean_difference": -0.15, "mean_absolute_difference_as_percent_of_the_mean_size": 31.9, "mean_absolute_difference_in_changes_between_members_as_percent_of_their_mean_size": null}, "ωB97M-V against r²SCAN+rVV10": {"on_each_member's_sign": {"agree": 3, "disagree": 0}, "on_each_pair's_order": {"agree": 1, "disagree": 0, "too_close_to_tell": 2}, "mean_difference": -0.0833, "mean_absolute_difference_as_percent_of_the_mean_size": 17.7, "mean_absolute_difference_in_changes_between_members_as_percent_of_their_mean_size": null}}}]}